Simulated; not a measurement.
{"material": "I4₁md NbP(101) on I-42m Cu₂CdGeTe₄(001)", "family": "metals on semiconductors and insulators", "design": {"substrate": "Cu2CdGeTe4", "film": "NbP", "fit": 1}, "method": "One abrupt interface between two stoichiometric slabs in vacuum, at 0 K, with the film strained to the substrate. Indices are on the axes of each space group's standard setting. Each crystal was relaxed beforehand in r²SCAN+rVV10 in VASP. The learned potential PET-MAD ranked its faces and endings, and with D3 chose the arrangement, and but for magnetic metals and some other magnets set the film's thinning and inner displacements and each slab's far face, which DFT holds as they are. r²SCAN+rVV10 in our DFT code (PAW, 480 eV, dipole correction) relaxed up to 6 Å on each side of the interface, and the same atoms of each slab alone, for up to three pairs of endings. The values are those of the pair with the highest work of separation less the cost of its two cuts, which is the potential's less what the bare slabs gain in DFT. Band edges are those of the unstrained bulk crystals in HSE06, plus any spin–orbit shift from r²SCAN in VASP, lined up by the atoms' potentials in each slab's middle, and followed to the interface along any field there.", "check_against_measurements": {"summary": "The barriers were compared with published measurements on 249 pairs, whatever face was measured and with a pair's two barriers related by its measured gap, and were 0.45 eV off for electrons and 0.53 for holes (root mean square), with the largest misses on wide gaps. Their differences between two substrates under one metal beat predicting none, though for electrons only narrowly without the gaps of over 5 eV, but those between two metals on one substrate didn't: they were 0.44 eV off against 0.38, though 70% of those measured at 0.2 eV or more had the right sign. The works were compared with those of 62 pairs, mostly from liquid drops on ceramics or glass and then raised by 28% (the median by which the solid metals' calculated surface energies exceed their liquids' measured surface tensions), and were 0.76 J/m² too high on average, most of all on nitrides, SiC and diamond, and their differences were worse than predicting none (1.04 against 0.54 J/m²). The dipole is unchecked. Where two metals' barriers were calculated to differ by 0.65 eV or more, the measured difference was typically a third of that, so a ranking of metals is the calculation's, and may not hold in real contacts. The 25 electron barriers that were calculated at 0.6 eV or less, with 1.5 eV or more for holes, were 0.5 eV too low on average. About a fifth of the library was added after this comparison: most of its magnets, ordered alloys and semimetals, every crystal of over 24 atoms, and those with Pr, Nd or a noble gas. Eleven electron barriers with those metals, seven of them Cr's, were then 0.77 eV off, or 0.43 without Cr on BN, which was 2.2 eV too low. Three more were stopped unfinished.", "properties": {"electron barrier": {"bar": "missed, with an error in a change of substrate of 0.63 eV, against a bar of 0.40 and 1.31 for predicting no change", "least_change_taken_as_resolved": "0.65 eV"}, "hole barrier": {"bar": "missed, with an error in a change of substrate of 0.80 eV, against a bar of 0.40 and 1.71 for predicting no change", "least_change_taken_as_resolved": "0.8 eV"}}, "failed": {"a barrier's change between two metals on one substrate": "an error of 0.44 eV, against a bar of 0.40 and 0.38 for predicting no change", "work of separation": "an error in a change of 1.04 J/m², against a bar of 0.45 and 0.54 for predicting no change"}}, "warnings": ["Spin–orbit coupling may close or invert Cu₂CdGeTe₄'s gap, which these edges don't allow for, so they may be out by a few tenths of an eV.", "Nothing tests how far the two crystals would react in time, or whether this interface could be grown. Other faces, endings or oxygen contents can give very different values."], "caution": "Some of these results are doubtful; see the notes after them.", "substrate": {"formula": "Cu2CdGeTe4", "space_group": "I-42m", "lattice_lengths_A": [6.153, 6.153, 11.938], "face": "(001)", "cells_in_the_ending": 1, "outer_planes_before_relaxing": "Cu, Te₂ at 1.3 Å, CdGe at 3.0 Å (the cut goes through a plane of Cu₂, and leaves it partly filled, with Cu)", "on_the_relaxed_bare_face": "each element's outermost atom lies at a depth of 0.0 Å for Cu, 0.1 Å for Te, 1.6 Å for Cd and 1.8 Å for Ge", "hse06_gap_eV": 0.53, "r2scan_rvv10_gap_without_spin_orbit_coupling_eV": 0.16, "spin_orbit_coupling_included": true, "bare_ionisation_energy_eV": 4.84, "bare_electron_affinity_eV": 4.32}, "film": {"formula": "NbP", "space_group": "I4_1md", "lattice_lengths_A": [3.334, 3.334, 11.399], "face": "(101)", "cells_in_the_ending": 1, "outer_planes_before_relaxing": "P, Nb at 0.5 Å, Nb at 1.3 Å, P at 2.4 Å", "on_the_relaxed_bare_face": "each element's outermost atom lies at a depth of 0.0 Å for P and 0.5 Å for Nb", "note": "The lattice lengths are the unstrained crystal's, and the bare levels the strained film's.", "bare_work_function_eV": 4.51}, "fit": "6 cells of NbP(101) on 3 of Cu₂CdGeTe₄(001), with [1-1-1] along [100], in 113.6 Å² and 192 atoms; the film is strained by +0.6% and −5.0% in the plane and +1.9% along its normal", "values": {"electron_barrier_eV": 0.4, "hole_barrier_eV": 0.13, "work_of_separation_J_per_m2": 1.67, "shortest_distance_across_A": 2.25, "interface_dipole_eV": -0.21}, "standard_errors": {"electron_barrier_eV": 0.2, "hole_barrier_eV": 0.2, "interface_dipole_eV": 0.2}, "definitions": {"electron_barrier_eV": "The substrate's conduction edge less the Fermi level.", "hole_barrier_eV": "The Fermi level less the substrate's valence edge.", "work_of_separation_J_per_m2": "The energy to part the interface into two relaxed slabs, with the film still strained.", "shortest_distance_across_A": "The shortest distance between an atom of the substrate and one of the film.", "interface_dipole_eV": "How far joining raises the film's levels against the substrate's, from where a common vacuum level puts them.", "standard_errors": "Rough allowances for tied endings, a field in a slab, charge in r²SCAN's bands or a semimetal's gap on the k-mesh. They aren't statistical, and leave out the method's own error."}, "search": ["the learned potential PET-MAD, with D3's dispersion, relaxed 32 placings of 2 pairs of endings, and has a work of separation of 1.97 J/m² for this one", "Cu₂CdGeTe₄ ends, before relaxing and in one cell of its face, in Cu, Te₂ at 1.3 Å, CdGe at 3.0 Å (the cut goes through a plane of Cu₂, and leaves it partly filled, with Cu)", "NbP ends, before relaxing and in one cell of its face, in P, Nb at 0.5 Å, Nb at 1.3 Å, P at 2.4 Å"], "other_endings": ["in the same DFT with NbP ending in P, P at 0.8 Å, Nb at 1.3 Å, Nb at 2.1 Å, which ranks 1.02 J/m² behind: electron barrier 0.21 eV, hole barrier 0.32 eV, dipole +1.06 eV and work of separation 0.86 J/m², with a bare work function of 5.58 eV for NbP and P–Cu nearest across (its joined cell's furthest atom, of Cu, moved 1.66 Å; less sure, for charge in r²SCAN's own bands, a rearranged joined cell, a rearranged bare slab and the start of a reaction or of mixing)"], "bonding": "shortest distance across 2.25 Å (P–Cu, the film's atom first); contacts within 1.17 times their covalent radii and 0.7 Å of both atoms' shortest: P–Cu 4.4 per nm² at 2.25–2.55 Å, P–Te 0.9 per nm² at 2.44 Å, Nb–Cu 4.4 per nm² at 2.72–2.96 Å, Nb–Te 15.0 per nm² at 2.75–3.11 Å", "structure": {"cell_A": [[6.153, 0.0, 0.0], [0.0, 18.458, 0.0], [0.0, 0.0, 50.4]], "symbols": "Cu Te Te Cd Ge Te Te Cu Cu Te Te Cd Ge Te Te Cu Cu Te Te Cd Ge Te Te Cu Cu Te Te Cd Ge Te Te Cu Cu Te Te Cd Ge Te Te Cu Cu Te Te Cd Ge Te Te Cu Cu Te Te Cd Ge Te Te Cu Cu Te Te Cd Ge Te Te Cu Cu Te Te Cd Ge Te Te Cu Cu Te Te Cd Ge Te Te Cu Cu Te Te Cd Ge Te Te Cu Cu Te Te Cd Ge Te Te Cu P Nb Nb P P Nb Nb P P Nb Nb P P Nb Nb P P Nb Nb P P Nb Nb P P Nb Nb P P Nb Nb P P Nb Nb P P Nb Nb P P Nb Nb P P Nb Nb P P Nb Nb P P Nb Nb P P Nb Nb P P Nb Nb P P Nb Nb P P Nb Nb P P Nb Nb P P Nb Nb P P Nb Nb P P Nb Nb P P Nb Nb P P Nb Nb P", "substrate_atoms": 96, "positions_from_the_learned_potential_A": [[3.08, 0.03, 7.67], [1.26, 4.59, 7.71], [4.93, 1.58, 7.71], [3.07, 3.07, 9.28], [6.15, 18.45, 9.4], [4.67, 4.69, 11.01], [1.47, 1.46, 11.01], [0.0, 3.08, 12.34], [3.08, 0.0, 12.34], [4.53, 1.63, 13.68], [1.63, 4.53, 13.68], [0.0, 0.0, 15.33], [3.08, 3.08, 15.33], [1.63, 1.63, 16.97], [4.53, 4.53, 16.97], [3.08, 0.0, 18.31], [0.0, 3.08, 18.31], [1.45, 4.7, 19.65], [4.7, 1.45, 19.65], [3.08, 3.08, 21.3], [0.0, 0.0, 21.3], [4.7, 4.7, 22.94], [1.45, 1.45, 22.94], [0.0, 3.08, 24.28], [3.08, 0.0, 24.28], [4.55, 1.62, 25.57], [1.5, 4.61, 25.68], [0.75, 0.81, 27.01], [2.66, 2.7, 27.09], [6.06, 2.98, 29.23], [0.72, 6.17, 29.31], [3.6, 3.58, 29.05], [3.08, 6.18, 7.67], [1.26, 10.75, 7.71], [4.93, 7.74, 7.71], [3.07, 9.22, 9.28], [6.15, 6.15, 9.4], [4.67, 10.85, 11.01], [1.47, 7.61, 11.01], [0.0, 9.23, 12.34], [3.08, 6.15, 12.34], [4.53, 7.78, 13.68], [1.63, 10.68, 13.68], [0.0, 6.15, 15.33], [3.08, 9.23, 15.33], [1.63, 7.78, 16.97], [4.53, 10.68, 16.97], [3.08, 6.15, 18.31], [0.0, 9.23, 18.31], [1.45, 10.85, 19.65], [4.7, 7.6, 19.65], [3.08, 9.23, 21.3], [0.0, 6.15, 21.3], [4.7, 10.85, 22.94], [1.45, 7.6, 22.94], [0.0, 9.23, 24.28], [3.08, 6.15, 24.28], [4.63, 7.63, 25.74], [1.74, 10.66, 25.62], [4.05, 5.54, 27.51], [3.79, 9.68, 27.17], [1.87, 9.23, 29.15], [2.75, 12.52, 29.34], [5.52, 9.9, 28.97], [3.08, 12.34, 7.67], [1.26, 16.9, 7.71], [4.93, 13.89, 7.71], [3.07, 15.37, 9.28], [6.15, 12.3, 9.4], [4.67, 17.0, 11.01], [1.47, 13.76, 11.01], [0.0, 15.38, 12.34], [3.08, 12.31, 12.34], [4.53, 13.93, 13.68], [1.63, 16.83, 13.68], [0.0, 12.31, 15.33], [3.08, 15.38, 15.33], [1.63, 13.93, 16.97], [4.53, 16.83, 16.97], [3.08, 12.31, 18.31], [0.0, 15.38, 18.31], [1.45, 17.01, 19.65], [4.7, 13.76, 19.65], [3.08, 15.38, 21.3], [0.0, 12.31, 21.3], [4.7, 17.01, 22.94], [1.45, 13.76, 22.94], [0.0, 15.38, 24.28], [3.08, 12.31, 24.28], [4.44, 13.96, 25.64], [1.57, 16.89, 25.65], [5.75, 11.85, 27.13], [2.77, 15.29, 27.35], [5.89, 14.85, 28.62], [4.76, 18.34, 29.27], [3.58, 15.89, 29.51], [1.19, 14.53, 42.73], [4.29, 11.78, 41.48], [1.17, 12.72, 40.82], [3.44, 13.72, 40.27], [0.42, 14.63, 39.43], [3.33, 12.07, 38.35], [0.3, 12.97, 37.55], [2.54, 13.99, 36.98], [5.67, 14.89, 36.19], [2.43, 12.32, 35.09], [5.55, 13.22, 34.31], [1.64, 14.23, 33.79], [3.76, 12.09, 32.94], [1.54, 12.55, 31.9], [4.63, 13.62, 31.07], [0.79, 14.52, 30.85], [2.21, 17.6, 42.73], [5.32, 14.85, 41.48], [2.19, 15.8, 40.82], [4.46, 16.8, 40.27], [1.45, 17.71, 39.43], [4.36, 15.15, 38.35], [1.33, 16.04, 37.55], [3.57, 17.06, 36.98], [0.54, 17.96, 36.19], [3.46, 15.41, 35.12], [0.43, 16.31, 34.32], [2.68, 17.34, 33.79], [4.78, 15.17, 33.0], [2.59, 15.68, 32.0], [5.72, 16.55, 31.14], [1.85, 17.43, 30.47], [3.24, 2.22, 42.73], [0.19, 17.93, 41.48], [3.22, 0.42, 40.82], [5.49, 1.42, 40.27], [2.48, 2.33, 39.43], [5.38, 18.22, 38.35], [2.35, 0.66, 37.55], [4.59, 1.68, 36.98], [1.57, 2.58, 36.19], [4.5, 0.04, 35.1], [1.45, 0.93, 34.31], [3.7, 1.95, 33.7], [5.81, 18.24, 32.96], [3.6, 0.23, 31.88], [0.62, 1.05, 31.05], [2.78, 2.13, 30.58], [4.26, 5.3, 42.73], [1.21, 2.55, 41.48], [4.24, 3.49, 40.82], [0.36, 4.49, 40.27], [3.5, 5.4, 39.43], [0.25, 2.84, 38.35], [3.38, 3.74, 37.55], [5.62, 4.76, 36.98], [2.59, 5.66, 36.19], [5.51, 3.11, 35.08], [2.46, 4.0, 34.28], [4.71, 5.01, 33.69], [0.66, 2.81, 32.9], [4.62, 3.35, 31.8], [1.6, 4.24, 31.08], [3.81, 5.32, 30.49], [5.29, 8.38, 42.73], [2.24, 5.62, 41.48], [5.27, 6.57, 40.82], [1.38, 7.57, 40.27], [4.53, 8.48, 39.43], [1.28, 5.92, 38.35], [4.4, 6.81, 37.55], [0.49, 7.83, 36.98], [3.62, 8.73, 36.19], [0.38, 6.18, 35.07], [3.48, 7.08, 34.28], [5.73, 8.1, 33.71], [1.68, 5.92, 32.92], [5.64, 6.44, 31.83], [2.59, 7.35, 31.06], [4.8, 8.36, 30.52], [0.16, 11.45, 42.73], [3.26, 8.7, 41.48], [0.14, 9.65, 40.82], [2.41, 10.65, 40.27], [5.55, 11.56, 39.43], [2.3, 8.99, 38.35], [5.43, 9.89, 37.55], [1.51, 10.91, 36.98], [4.64, 11.81, 36.19], [1.4, 9.25, 35.09], [4.51, 10.15, 34.29], [0.6, 11.15, 33.75], [2.68, 9.02, 32.92], [0.46, 9.55, 31.85], [3.61, 10.45, 31.06], [5.82, 11.53, 30.52]], "relaxed_positions_A": [[3.08, 0.03, 7.67], [1.26, 4.59, 7.71], [4.93, 1.58, 7.71], [3.07, 3.07, 9.28], [6.15, 18.45, 9.4], [4.67, 4.69, 11.01], [1.47, 1.46, 11.01], [0.0, 3.08, 12.34], [3.08, 0.0, 12.34], [4.53, 1.63, 13.68], [1.63, 4.53, 13.68], [0.0, 0.0, 15.33], [3.08, 3.08, 15.33], [1.63, 1.63, 16.97], [4.53, 4.53, 16.97], [3.08, 0.0, 18.31], [0.0, 3.08, 18.31], [1.45, 4.7, 19.65], [4.7, 1.45, 19.65], [3.08, 3.08, 21.3], [0.0, 0.0, 21.3], [4.7, 4.7, 22.94], [1.45, 1.45, 22.94], [0.0, 3.08, 24.28], [3.08, 0.0, 24.28], [4.55, 1.62, 25.58], [1.49, 4.61, 25.67], [0.77, 0.81, 27.03], [2.67, 2.72, 27.11], [6.06, 2.99, 29.26], [0.7, 6.18, 29.33], [3.6, 3.6, 29.08], [3.08, 6.18, 7.67], [1.26, 10.75, 7.71], [4.93, 7.74, 7.71], [3.07, 9.22, 9.28], [6.15, 6.15, 9.4], [4.67, 10.85, 11.01], [1.47, 7.61, 11.01], [0.0, 9.23, 12.34], [3.08, 6.15, 12.34], [4.53, 7.78, 13.68], [1.63, 10.68, 13.68], [0.0, 6.15, 15.33], [3.08, 9.23, 15.33], [1.63, 7.78, 16.97], [4.53, 10.68, 16.97], [3.08, 6.15, 18.31], [0.0, 9.23, 18.31], [1.45, 10.85, 19.65], [4.7, 7.6, 19.65], [3.08, 9.23, 21.3], [0.0, 6.15, 21.3], [4.7, 10.85, 22.94], [1.45, 7.6, 22.94], [0.0, 9.23, 24.28], [3.08, 6.15, 24.28], [4.59, 7.67, 25.73], [1.75, 10.68, 25.66], [4.12, 5.46, 27.41], [3.76, 9.68, 27.25], [1.85, 9.22, 29.16], [2.74, 12.54, 29.38], [5.52, 9.94, 28.97], [3.08, 12.34, 7.67], [1.26, 16.9, 7.71], [4.93, 13.89, 7.71], [3.07, 15.37, 9.28], [6.15, 12.3, 9.4], [4.67, 17.0, 11.01], [1.47, 13.76, 11.01], [0.0, 15.38, 12.34], [3.08, 12.31, 12.34], [4.53, 13.93, 13.68], [1.63, 16.83, 13.68], [0.0, 12.31, 15.33], [3.08, 15.38, 15.33], [1.63, 13.93, 16.97], [4.53, 16.83, 16.97], [3.08, 12.31, 18.31], [0.0, 15.38, 18.31], [1.45, 17.01, 19.65], [4.7, 13.76, 19.65], [3.08, 15.38, 21.3], [0.0, 12.31, 21.3], [4.7, 17.01, 22.94], [1.45, 13.76, 22.94], [0.0, 15.38, 24.28], [3.08, 12.31, 24.28], [4.42, 13.96, 25.64], [1.58, 16.89, 25.63], [5.83, 11.95, 27.26], [2.89, 15.41, 27.32], [6.04, 14.83, 28.61], [4.72, 18.35, 29.28], [3.65, 15.91, 29.51], [1.19, 14.54, 42.78], [4.29, 11.79, 41.53], [1.17, 12.74, 40.87], [3.44, 13.74, 40.32], [0.43, 14.65, 39.48], [3.33, 12.09, 38.39], [0.3, 12.98, 37.6], [2.54, 14.0, 37.03], [5.67, 14.9, 36.24], [2.44, 12.32, 35.14], [5.56, 13.24, 34.35], [1.66, 14.25, 33.82], [3.78, 12.12, 32.97], [1.55, 12.55, 31.94], [4.66, 13.62, 31.1], [0.81, 14.53, 30.85], [2.21, 17.62, 42.78], [5.32, 14.87, 41.53], [2.2, 15.81, 40.87], [4.46, 16.81, 40.32], [1.45, 17.72, 39.48], [4.36, 15.16, 38.39], [1.33, 16.06, 37.6], [3.57, 17.08, 37.03], [0.54, 17.98, 36.24], [3.46, 15.41, 35.15], [0.44, 16.32, 34.37], [2.7, 17.36, 33.82], [4.8, 15.19, 33.03], [2.62, 15.68, 32.01], [5.74, 16.57, 31.17], [1.89, 17.46, 30.52], [3.24, 2.24, 42.78], [0.19, 17.94, 41.53], [3.22, 0.43, 40.87], [5.49, 1.43, 40.32], [2.48, 2.34, 39.48], [5.38, 18.24, 38.39], [2.35, 0.68, 37.6], [4.59, 1.7, 37.03], [1.57, 2.6, 36.24], [4.5, 0.04, 35.14], [1.46, 0.94, 34.35], [3.71, 1.97, 33.75], [5.82, 18.25, 32.99], [3.62, 0.25, 31.91], [0.62, 1.06, 31.08], [2.8, 2.16, 30.62], [4.26, 5.31, 42.78], [1.22, 2.56, 41.53], [4.25, 3.51, 40.87], [0.36, 4.51, 40.32], [3.5, 5.42, 39.48], [0.26, 2.86, 38.39], [3.38, 3.75, 37.6], [5.62, 4.77, 37.03], [2.59, 5.67, 36.24], [5.52, 3.11, 35.12], [2.47, 4.01, 34.33], [4.73, 5.03, 33.74], [0.67, 2.83, 32.94], [4.63, 3.35, 31.84], [1.61, 4.25, 31.1], [3.84, 5.32, 30.53], [5.29, 8.39, 42.78], [2.24, 5.64, 41.53], [5.27, 6.58, 40.87], [1.39, 7.58, 40.32], [4.53, 8.49, 39.48], [1.28, 5.93, 38.39], [4.4, 6.83, 37.6], [0.49, 7.85, 37.03], [3.62, 8.75, 36.24], [0.38, 6.18, 35.12], [3.5, 7.09, 34.32], [5.75, 8.12, 33.75], [1.68, 5.94, 32.95], [5.65, 6.46, 31.84], [2.61, 7.35, 31.07], [4.82, 8.4, 30.51], [0.16, 11.47, 42.78], [3.27, 8.71, 41.53], [0.14, 9.66, 40.87], [2.41, 10.66, 40.32], [5.55, 11.57, 39.48], [2.31, 9.01, 38.39], [5.43, 9.9, 37.6], [1.52, 10.93, 37.03], [4.64, 11.83, 36.24], [1.41, 9.25, 35.13], [4.52, 10.16, 34.33], [0.62, 11.17, 33.79], [2.7, 9.03, 32.94], [0.48, 9.55, 31.89], [3.64, 10.48, 31.09], [5.86, 11.52, 30.56]], "largest_force_eV_per_A": 0.129}, "notes_on_the_results": {"known_limit": "Against measurements of liquid metals on crystals with a gap, this method's works of separation did worse than predicting no change. They are those of ideal, clean faces, and can be many times the measured ones, above all on diamond, SiC and nitrides. Our DFT code often warns that a k-mesh, which is shifted off Γ, lacks the crystal's symmetry. For 107 bulk crystals with that warning, the HSE06 gaps were within 0.1 eV of VASP's. Its effect on the slabs is untested. ", "warnings": ["Cu₂CdGeTe₄'s bare levels, and so the dipole, are those of its partly filled plane, and may be far from a real surface's. So may the line-up, where the crystals hardly bond.", "The Fermi level has reached r²SCAN's own valence band, whose carriers hold it back, so the barriers are less sure. The edges are read just behind the relaxed atoms.", "The joined cell has rearranged, moving an atom of Te in Cu₂CdGeTe₄ by 4.2 Å, and another search could end elsewhere.", "The crystals have begun to react or mix, and the values include that. These atoms have lost at least half of their shortest bonds to their own crystal, and are bonded to the other: 2 Te of Cu₂CdGeTe₄ (from Ge to Nb) and 2 Cu of Cu₂CdGeTe₄ (from Te to P).", "Alone, the slab of Cu₂CdGeTe₄ has rearranged, moving an atom of Cu by 1.3 Å. Its bare levels are that slab's, and the work is measured against it."]}, "run_times": ["structure search with the learned potential PET-MAD and D3 (192 atoms): 489 s on 16 vCPUs (AMD EPYC).", "r²SCAN+rVV10 potentials and edges of a bulk crystal in our DFT code (8 atoms): 7 s on 16 vCPUs (AMD EPYC).", "HSE06 band edges of a bulk crystal in our DFT code (8 atoms): 37 s on 16 vCPUs (AMD EPYC).", "r²SCAN+rVV10 relaxation of a slab in our DFT code, 5 runs (96 to 192 atoms): 108 to 3,382 s each on 16 vCPUs (AMD EPYC).", "r²SCAN+rVV10 single point of a slab in our DFT code, 2 runs (192 atoms): 463 to 486 s each on 60 vCPUs (Intel Xeon).", "r²SCAN+rVV10 single point of a slab in our DFT code, 3 runs (96 atoms): 46 to 297 s each on 16 vCPUs (AMD EPYC)."]}